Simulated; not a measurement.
{"series": "Adsorption of the compounds MCl4 on amorphous HfO₂ with 6.7 F per nm², beyond DFT", "what_changes": "the central atom M", "about": "These values are gathered from the members' own records, and the series may have further members that aren't given here. A pair of members is compared in the methods that have both. The methods disagree on it if two put it in opposite orders, each by more than any stated margin, and it's otherwise too close to tell if one is within that margin. Signs are counted likewise. A percentage is null where the mean size is within the margin. Agreement between methods doesn't show that they're right.", "quantities": [{"quantity": "adsorption energy, in eV", "methods_and_checks": ["Plane-wave PAW DFT, with one adsorbate in a periodic slab's cell. A learned potential proposed the poses, r²SCAN+rVV10 relaxed the best, and the other functionals took its lowest structure, which they relaxed again on metals and left as it was elsewhere, so another form may be lower in them. Each value is for the lowest structure found in which the adsorbate stays whole, counted from the clean slab and the free adsorbate, and is negative for binding. A member that reacted in every start, or in effect in its lowest structure, is missing. Reactions weren't searched for and no barrier was calculated, so a member with no remark on a lower product may be only metastable too. Members can also differ in their cell, as each one's coverage shows, and unlike surfaces in their slab's thickness and in how fully they're ended. The methods beyond DFT are single points on r²SCAN+rVV10's structures. The RPA takes the whole slab and PBEsol's orbitals, and rSE adds renormalised single excitations. A CCSD(T)-corrected value is RPA+rSE's on the slab, or failing that r²SCAN+rVV10's, plus CCSD(T)'s difference from it on a capped cluster."], "members": [{"member": "SiCl4", "note": "0.8 per nm²; Cl bonded to the surface's Hf at 3.03 Å, reaching below the outermost atoms; counted from a metastable form of the clean slab; the search also met a lower product of a reaction, at -1.38 eV in r²SCAN+rVV10; in r²SCAN+rVV10 its class is unchecked against measurements; in RPA+rSE its class is unchecked against measurements", "RPA+rSE": -0.75, "RPA": -0.58, "r²SCAN+rVV10": -0.76, "rev-vdW-DF2": -0.6, "RPBE-D3": -0.64, "HSE06-D3": -0.94, "ωB97M-V": -0.83}, {"member": "TiCl4", "note": "0.8 per nm²; Ti bonded to the surface's F at 1.95 Å, with 1 Hf–F bond of the slab opened, reaching below the outermost atoms; counted from a metastable form of the clean slab; in r²SCAN+rVV10 its class is unchecked against measurements; in RPA+rSE its class is unchecked against measurements", "RPA+rSE": -1.92, "RPA": -1.36, "r²SCAN+rVV10": -1.65, "rev-vdW-DF2": -1.14, "RPBE-D3": -0.78, "HSE06-D3": -1.71, "ωB97M-V": -1.64}, {"member": "HfCl4", "note": "0.8 per nm²; Hf bonded to the surface's F at 2.06 Å, with 1 Hf–F bond of the slab opened, reaching below the outermost atoms; counted from a metastable form of the clean slab; in r²SCAN+rVV10 its class is unchecked against measurements; in RPA+rSE its class is unchecked against measurements", "RPA+rSE": -2.38, "RPA": -2.08, "r²SCAN+rVV10": -2.31, "rev-vdW-DF2": -1.75, "RPBE-D3": -1.37, "HSE06-D3": -2.36, "ωB97M-V": -2.4}], "agreement": {"margin": 0.05, "all methods": {"on_each_member's_sign": {"agree": 3, "disagree": 0}, "on_each_pair's_order": {"agree": 3, "disagree": 0}}, "RPA against RPA+rSE": {"on_each_member's_sign": {"agree": 3, "disagree": 0}, "on_each_pair's_order": {"agree": 3, "disagree": 0}, "mean_difference": 0.343, "mean_absolute_difference_as_percent_of_the_mean_size": 20.4, "mean_absolute_difference_in_changes_between_members_as_percent_of_their_mean_size": 23.9}, "r²SCAN+rVV10 against RPA+rSE": {"on_each_member's_sign": {"agree": 3, "disagree": 0}, "on_each_pair's_order": {"agree": 3, "disagree": 0}, "mean_difference": 0.11, "mean_absolute_difference_as_percent_of_the_mean_size": 6.9, "mean_absolute_difference_in_changes_between_members_as_percent_of_their_mean_size": 17.2}, "rev-vdW-DF2 against RPA+rSE": {"on_each_member's_sign": {"agree": 3, "disagree": 0}, "on_each_pair's_order": {"agree": 3, "disagree": 0}, "mean_difference": 0.52, "mean_absolute_difference_as_percent_of_the_mean_size": 30.9, "mean_absolute_difference_in_changes_between_members_as_percent_of_their_mean_size": 38.7}, "RPBE-D3 against RPA+rSE": {"on_each_member's_sign": {"agree": 3, "disagree": 0}, "on_each_pair's_order": {"agree": 3, "disagree": 0}, "mean_difference": 0.753, "mean_absolute_difference_as_percent_of_the_mean_size": 44.8, "mean_absolute_difference_in_changes_between_members_as_percent_of_their_mean_size": 63.2}, "HSE06-D3 against RPA+rSE": {"on_each_member's_sign": {"agree": 3, "disagree": 0}, "on_each_pair's_order": {"agree": 3, "disagree": 0}, "mean_difference": 0.0133, "mean_absolute_difference_as_percent_of_the_mean_size": 8.3, "mean_absolute_difference_in_changes_between_members_as_percent_of_their_mean_size": 24.5}, "ωB97M-V against RPA+rSE": {"on_each_member's_sign": {"agree": 3, "disagree": 0}, "on_each_pair's_order": {"agree": 3, "disagree": 0}, "mean_difference": 0.06, "mean_absolute_difference_as_percent_of_the_mean_size": 7.5, "mean_absolute_difference_in_changes_between_members_as_percent_of_their_mean_size": 22.1}}}]}